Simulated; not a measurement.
{"property": "nucleation of a metal on a surface: a small cluster, flat against heaped", "metal": "Ti", "atoms": 2, "substrate": "a free monolayer of MoS₂, with one top S in 16 missing", "series": ["Ti clusters on a free monolayer of MoS₂, with one top S in 16 missing, by the number of atoms", "Clusters of 2 atoms on a free monolayer of MoS₂, with one top S in 16 missing, by the metal", "Clusters of 2 Ti atoms, by the substrate"], "slab": "The sheet has the bulk crystal's lattice, and one atom is held so that it can't drift. Its cell has 47 atoms.", "method": "Plane-wave PAW DFT, with a dipole correction, a 2×2 k-mesh and 0.03 eV of Gaussian smearing, from which the energies are extrapolated to none. r²SCAN+rVV10 (cutoff 450 eV) chose the structures. PBEsol (420 eV) and rev-vdW-DF2 (420 eV) relaxed those again wherever they give a value, with no wider search. All are on r²SCAN+rVV10's lattice. HSE06+D3(BJ) (420 eV) gives single points on r²SCAN+rVV10's structures. In the DFT code each final energy had a search for lower electronic states with collinear spins, which doesn't try every magnetic order. There is no spin–orbit, zero-point or thermal term, and no vibrations were calculated. The free atom is in each method's lowest state, which needn't be the real atom's.", "search": "The learned potentials PET-MAD-S v1.6.0 and PET-OMat-S v1.0.0 (with D3) and a third one relaxed 350 random, grown and altered starts, and any that split or came within 4.3 Å of its periodic image was dropped. r²SCAN+rVV10 at 450 eV on a 1×1 k-mesh shifted off Γ began to relax 20 of their low structures, and went on with 9, of which 3 had the full settings. A potential also chose some of the relaxations' steps, but every structure here ends on DFT's own forces (at most 0.06 eV/Å, or 0.08 in the other relaxed methods).", "definitions": "A cluster is heaped if an atom sits on top of others, or stands over 1.2 Å above one and clearly further from the slab, so an upright one counts. Any other is called flat, and can be tilted, puckered or even three-dimensional. Either may be a saddle. One under which a bond of the slab has parted counts apart, as reacted. Reactions, alloying and defects weren't searched for. But for their difference, the energies are of the lower of flat and heaped, and a positive binding is a gain.", "known_errors": "This method missed our own marks against measurements. In r²SCAN+rVV10, dimers' binding on metals had a median error of 47% (0.09 eV; always guessing the measured median gives 34%), too strong in 6 of 14, with the right sign in 10 of 11 changes over 0.1 eV. Lone atoms' binding, nearly all on metals, had a median error of 26% (0.53 eV; always guessing the measured median gives 15%), too strong in 21 of 26, with the right sign in 48 of 62 changes over 0.1 eV. Whether the flat cluster of six is the lower gave the observed wetting in 50 of 59 pairs, and wrongly said 'wets' in 9 and 'does not wet' in 0, while guessing that metals alone are wetted gets 50. No nitride, silica or passivated face was among these. A search of twice the effort from another seed, on 25 random pairs of this sort, ended over 0.1 eV lower for 8 of 129 structures and as much higher for 1 (by at most 1.2 eV, or 11% of that one's binding against free atoms). It found 6 forms that the first hadn't, and missed 3. With a denser mesh (and a metal one layer thicker) or a wider sheet, the binding per atom of 12 clusters of four against free atoms moved by at most 0.09 eV (2%). Heaped less flat moved by at most 0.11 eV (10% of its mean size), but for one case whose new search missed the lowest heap, by 2.0 eV.", "doubts": ["The lone adatom sits in the cell's one vacancy, so a binding against lone adatoms or smaller clusters sets one cluster on one vacancy against parts that each have their own. It's far weaker than the binding of an atom that arrives over the perfect sheet, and a negative value doesn't mean that the atoms repel.", "Some of these results are doubtful; see the notes after them."], "note": "Its flat form's atoms differ in height by 1.2 Å, so that form isn't a level layer.", "energies_eV": {"binding per atom, against lone adatoms": {"r²SCAN+rVV10": -1.08, "PBEsol": -1.1, "rev-vdW-DF2": -1.09, "HSE06+D3(BJ)": -1.15}, "binding of the last atom, against a lone adatom": {"r²SCAN+rVV10": -2.16, "PBEsol": -2.2, "rev-vdW-DF2": -2.18, "HSE06+D3(BJ)": -2.3}, "energy per atom over the bulk metal": {"r²SCAN+rVV10": 0.78, "PBEsol": 0.98, "rev-vdW-DF2": 0.92}, "binding per atom, against free atoms": {"r²SCAN+rVV10": 4.09, "PBEsol": 4.84, "rev-vdW-DF2": 4.47, "HSE06+D3(BJ)": 4.27}}, "agreement_on_the_sign": {"binding per atom, against lone adatoms": "all 4 methods agree"}, "forms_not_found": {"heaped": "Of the heaped structures that r²SCAN+rVV10 followed, 7 became flat and 1 fell apart."}, "reacted_over_the_lowest_intact_in_r²SCAN+rVV10_eV": -0.69, "structures_in_r²SCAN+rVV10": {"surface_cell_ang": [[12.69, 0.0], [-6.35, 10.99]], "flat": {"shape": "a line", "raised_atoms": 0, "distances_between_neighbours_ang": [2.68], "each_atom's_nearest_in_the_slab_ang": ["S 2.40, S 2.40", "S 2.61, S 2.61, Mo 2.62, Mo 2.62"], "heights_over_the_clean_slab's_highest_atom_but_H_ang": [1.58, 0.35], "largest_move_of_a_slab_atom_but_H_ang": 0.18, "bader_charge_e": 1.78, "atoms'_Hirshfeld_moments_muB": [1.6, -0.1], "moment_of_the_cell_muB": 2.0, "highest_filled_and_lowest_empty_level_on_the_mesh_from_the_vacuum_eV": [-4.23, -3.41], "binding_within_the_cluster_lifted_off_and_frozen_eV": 1.34, "binding_of_that_frozen_cluster_to_the_slab_eV": 6.84, "distance_to_its_periodic_image_ang": 10.8, "atoms_from_its_middle_ang": ["Ti -1.03 0.60 0.62", "Ti 1.03 -0.60 -0.62"], "nearest_slab_atoms_ang": ["S -2.59 -0.33 -0.96", "S -1.01 2.41 -0.96", "S 2.08 -2.96 -0.97", "S 3.60 -0.32 -0.97", "Mo 2.14 0.61 -2.67", "Mo 0.55 -2.16 -2.67", "Mo -0.99 0.57 -2.51", "S -1.00 -2.96 -0.99", "S 2.07 2.35 -0.99"]}, "reacted": {"shape": "a line", "distances_between_neighbours_ang": [2.52], "each_atom's_nearest_in_the_slab_ang": ["S 2.22, S 2.29, S 2.33", "S 2.35, S 2.41, S 2.54, Mo 2.61"], "heights_over_the_clean_slab's_highest_atom_but_H_ang": [1.15, 0.44], "slab_bonds_parted": {"Mo–S": 3}, "largest_move_of_a_slab_atom_but_H_ang": 2.62, "bader_charge_e": 2.7, "atoms'_Hirshfeld_moments_muB": [0.8, 0.3], "moment_of_the_cell_muB": 2.0, "highest_filled_and_lowest_empty_level_on_the_mesh_from_the_vacuum_eV": [-5.1, -4.6], "distance_to_its_periodic_image_ang": 10.4, "atoms_from_its_middle_ang": ["Ti 0.32 1.17 0.35", "Ti -0.32 -1.17 -0.35"], "nearest_slab_atoms_ang": ["S 0.42 -0.53 1.79", "S 2.03 2.19 -0.78", "S -1.43 2.18 -0.79", "S -1.21 -3.36 -0.82", "S -2.76 -0.57 -0.73", "Mo 0.35 -2.48 -2.51", "Mo -1.28 0.36 -2.39", "S 1.90 -3.29 -0.85", "Mo 1.88 0.31 -2.27", "Mo 0.34 3.09 -2.30"]}}, "states_in_HSE06+D3(BJ)": {"flat": {"moment_of_the_cell_muB": 2.0, "highest_filled_and_lowest_empty_level_on_the_mesh_from_the_vacuum_eV": [-4.62, -3.09]}, "clean slab": {"band_edges_from_the_vacuum_on_a_3x3_mesh_through_Gamma_eV": [-6.25, -4.62]}}, "lone_adatom": {"binding_against_the_free_atom_eV": {"r²SCAN+rVV10": 5.17, "PBEsol": 5.94, "rev-vdW-DF2": 5.55, "HSE06+D3(BJ)": 5.42}, "in_r²SCAN+rVV10": {"each_atom's_nearest_in_the_slab_ang": ["Mo 2.54, Mo 2.54, S 2.65, S 2.65, Mo 2.86"], "heights_over_the_clean_slab's_highest_atom_but_H_ang": [0.22], "largest_move_of_a_slab_atom_but_H_ang": 0.19, "bader_charge_e": 1.2, "atoms'_Hirshfeld_moments_muB": [0.0], "moment_of_the_cell_muB": 0.0, "highest_filled_and_lowest_empty_level_on_the_mesh_from_the_vacuum_eV": [-5.27, -3.99]}}, "free_atom's_unpaired_electrons": {"r²SCAN+rVV10": 4.0, "PBEsol": 4.0, "rev-vdW-DF2": 3.5, "HSE06+D3(BJ)": 2.0}, "bulk_metal_cohesive_energy_eV": {"r²SCAN+rVV10": 4.87, "PBEsol": 5.82, "rev-vdW-DF2": 5.38}, "clean_slab_in_r²SCAN+rVV10": {"band_edges_from_the_vacuum_on_a_3x3_mesh_through_Gamma_eV": [-6.02, -4.85]}, "notes_on_the_results": {"doubts": ["With 2 Ti a reacted structure lies lower in r²SCAN+rVV10, so the intact ones that the energies use are only metastable."]}, "run_times": ["relaxations with a learned potential, and not DFT, 6 runs (48 to 49 atoms): 1 to 10 s each on one shared H100.", "search for a cluster's structures on the learned potential PET-MAD-S v1.6.0, 2 runs (48 to 49 atoms): 79 to 172 s each on 8 vCPUs (Intel Xeon).", "search for a cluster's structures on the learned potential PET-OMat-S v1.0.0, 2 runs (48 to 49 atoms): 59 to 170 s each on 8 vCPUs (Intel Xeon).", "r²SCAN+rVV10 points of a first look at a cluster, in the DFT code, 13 runs (48 to 49 atoms): 81 to 936 s each on 8 vCPUs (AMD EPYC, AMD EPYC 9755, Intel Xeon).", "r²SCAN+rVV10 points of a first look at a cluster (first steps chosen on PET-MAD-S v1.6.0, corrected to them), in the DFT code, 6 runs (48 to 49 atoms): 88 to 362 s each on 8 vCPUs (AMD EPYC, AMD EPYC 9755, Intel Xeon).", "r²SCAN+rVV10 points of a first look at a cluster (first steps chosen on PET-OMat-S v1.0.0, corrected to them), in the DFT code, 5 runs (48 to 49 atoms): 77 to 292 s each on 8 vCPUs (AMD EPYC, AMD EPYC 9755).", "r²SCAN+rVV10 points that relax a cluster, in the DFT code, 7 runs (48 to 49 atoms): 34 to 2,170 s each on 8 vCPUs (AMD EPYC, AMD EPYC 9755, Intel Xeon).", "r²SCAN+rVV10 points that relax a cluster (first steps chosen on PET-MAD-S v1.6.0, corrected to them), in the DFT code, 4 runs (48 to 49 atoms): 142 to 1,404 s each on 8 vCPUs (AMD EPYC, AMD EPYC 9755, Intel Xeon).", "r²SCAN+rVV10 points that relax a cluster (first steps chosen on PET-OMat-S v1.0.0, corrected to them), in the DFT code, 2 runs (48 to 49 atoms): 30 to 54 s each on 8 vCPUs (AMD EPYC).", "r²SCAN+rVV10 points that relax a cluster, with the search for lower states, in the DFT code, 4 runs (48 to 49 atoms): 437 to 2,189 s each on 16 vCPUs (AMD EPYC, Intel Xeon).", "r²SCAN+rVV10 points that relax a cluster, with the search for lower states (first steps chosen on PET-OMat-S v1.0.0, corrected to them), in the DFT code, 2 runs (48 to 49 atoms): 263 to 424 s each on 16 vCPUs (AMD EPYC 9755, Intel Xeon).", "PBEsol points that relax a cluster, with the search for lower states, in the DFT code (49 atoms): 192 s on 16 vCPUs (AMD EPYC).", "rev-vdW-DF2 points that relax a cluster, with the search for lower states, in the DFT code (49 atoms): 141 s on 16 vCPUs (AMD EPYC).", "HSE06+D3(BJ) single point of a cluster on its slab, with the search for lower states, in the DFT code, 2 runs (48 to 49 atoms): 661 to 2,481 s each on 32 vCPUs (AMD EPYC 9755, Intel Xeon).", "r²SCAN+rVV10 single points of a cluster lifted off its slab, with the search for lower states, in the DFT code (2 atoms): 347 s on 8 vCPUs (AMD EPYC 9755).", "r²SCAN+rVV10 relaxation of a clean slab (47 atoms): 125 s on 16 vCPUs (AMD EPYC).", "test of whether clusters break a slab's bonds, on the learned potential PET-MAD-S v1.6.0 (51 atoms): 102 s on 4 vCPUs (AMD EPYC).", "test of whether clusters break a slab's bonds, on the learned potential PET-OMat-S v1.0.0 (51 atoms): 114 s on 4 vCPUs (AMD EPYC).", "drawing of a cluster's random starts, 14 runs (48 to 53 atoms): 1 to 4 s each on 4 vCPUs (AMD EPYC, Intel Xeon).", "PBEsol relaxation of a clean slab, 2 runs (47 atoms): 14 to 40 s each on 16 vCPUs (AMD EPYC).", "PBEsol points that relax a cluster, with the search for lower states (first steps chosen on PET-OMat-S v1.0.0, corrected to them), in the DFT code (48 atoms): 66 s on 16 vCPUs (AMD EPYC).", "rev-vdW-DF2 relaxation of a clean slab, 2 runs (47 atoms): 23 to 50 s each on 16 vCPUs (AMD EPYC).", "rev-vdW-DF2 points that relax a cluster, with the search for lower states (first steps chosen on PET-OMat-S v1.0.0, corrected to them), in the DFT code (48 atoms): 107 s on 16 vCPUs (AMD EPYC).", "r²SCAN+rVV10 single point of a clean slab, with the search for lower states, in the DFT code (47 atoms): 124 s on 16 vCPUs (AMD EPYC).", "r²SCAN+rVV10 states of a free atom in the DFT code (1 atoms): 146 s on 8 vCPUs (AMD EPYC).", "r²SCAN+rVV10 relaxation of a bulk metal in the DFT code (2 atoms): 12 s on 8 vCPUs (AMD EPYC).", "r²SCAN+rVV10 single point of a clean slab, for its band edges, in the DFT code (47 atoms): 10 s on one H200.", "PBEsol single point of a clean slab, with the search for lower states, in the DFT code (47 atoms): 35 s on 16 vCPUs (AMD EPYC).", "PBEsol states of a free atom in the DFT code (1 atoms): 24 s on 8 vCPUs (AMD EPYC).", "PBEsol relaxation of a bulk metal in the DFT code (2 atoms): 9 s on 8 vCPUs (AMD EPYC).", "rev-vdW-DF2 single point of a clean slab, with the search for lower states, in the DFT code (47 atoms): 39 s on 16 vCPUs (AMD EPYC).", "rev-vdW-DF2 states of a free atom in the DFT code (1 atoms): 72 s on 8 vCPUs (AMD EPYC).", "rev-vdW-DF2 relaxation of a bulk metal in the DFT code (2 atoms): 9 s on 8 vCPUs (AMD EPYC).", "HSE06+D3(BJ) single point of a clean slab, with the search for lower states, in the DFT code (47 atoms): 30 s on one H100.", "HSE06+D3(BJ) states of a free atom in the DFT code (1 atoms): 34 s on 8 vCPUs (AMD EPYC).", "HSE06+D3(BJ) single point of a clean slab, for its band edges, in the DFT code (47 atoms): 10 s on one H100."]}